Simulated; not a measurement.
{"formula": "La4Rh7As6", "space_group": "Im-3m", "property": "Bader charges", "method": {"name": "r²SCAN, with Bader's analysis of the density", "program": "our DFT code", "known_error": "In our tests on over 100 crystals, our DFT code's and VASP's mean charges of an element differed by 0.01 e in the median, and by about 0.3 e at most, in perchlorates, where our DFT code's match a calculation with all the electrons."}, "notes": ["Sites are numbered by element in the order of the structure's list, and are given only where an element's atoms differ by 0.05 e or more.", "A Bader charge is not an oxidation state: in a salt it's usually smaller, and in an alloy it also counts how the atoms share the space.", "Our own script averages the atoms' charges, and gives any maximum of the density on a bond between two like atoms of a non-metal or metalloid to those atoms.", "Electrons between the atoms, as in an electride, count as an atom's unless the density has a maximum there."], "values": {"mean_charges_e": {"La": 1.57, "Rh": -0.43, "As": -0.55}, "charges_of_unlike_sites_e": {"Rh1": -0.26, "Rh2": -0.46}, "mean_basin_volumes_Å3": {"La": 19.2, "Rh": 18.1, "As": 19.5}}, "structure": {"cell": {"a": 8.622}, "sites": [["La", "8c", 0.25, 0.25, 0.25], ["Rh", "2a", 0, 0, 0], ["Rh", "12d", 0.25, 0, 0.5], ["As", "12e", 0.3279, 0, 0]], "relaxed_in": "r²SCAN", "starting_structure": "a guess, made by putting other elements into a known structure and scaling its cell"}, "ground_state": {"method": "r²SCAN", "program": "our DFT code", "energy_above_hull_meV_per_atom": 93, "magnetic_order": "none"}, "run_times": {"this_property": ["Our DFT code, r²SCAN single point with Bader charges (17 atoms, 7×7×7 k-mesh): 50 s on 4 vCPUs (Intel Xeon)."]}}